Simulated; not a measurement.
{"formula": "FrAlS2", "space_group": "C2/c", "property": "Bader charges", "method": {"name": "r²SCAN+rVV10, with Bader's analysis of the density", "program": "our DFT code", "known_error": "In our tests on over 100 crystals, our DFT code's and VASP's mean charges of an element differed by 0.01 e in the median, and by about 0.3 e at most, in perchlorates, where our DFT code's match a calculation with all the electrons."}, "notes": ["A Bader charge is not an oxidation state: in a salt it's usually smaller, and in an alloy it also counts how the atoms share the space.", "Our own script averages the atoms' charges, and gives any maximum of the density on a bond between two like atoms of a non-metal or metalloid to those atoms.", "The values leave out spin–orbit coupling.", "The remaining notes are on the crystal's structure and ground state.", "Nearly all the compounds of Fr from which the hull is built are copies of like elements' compounds, so a missing competing phase is likelier than usual.", "The gap in r²SCAN+rVV10 is typically 20 to 30% too narrow, by our tests."], "values": {"mean_charges_e": {"Fr": 0.85, "Al": 2.35, "S": -1.6}, "mean_basin_volumes_Å3": {"Fr": 43.2, "Al": 5.0, "S": 38.1}}, "structure": {"cell": {"a": 7.492, "b": 12.45, "c": 5.795, "beta": 112.42}, "sites": [["Fr", "4e", 0, 0.1474, 0.25], ["Al", "4e", 0, 0.5022, 0.25], ["S", "8f", 0.1773, 0.4024, 0.091]], "relaxed_in": "r²SCAN+rVV10", "starting_structure": "a guess, made by putting other elements into another crystal's structure, with its cell estimated from like compounds, by learned potentials and a fit to DFT's volumes"}, "ground_state": {"method": "r²SCAN+rVV10", "program": "our DFT code", "energy_above_hull_meV_per_atom": 0, "magnetic_order": "none"}, "run_times": {"this_property": ["Our DFT code, r²SCAN+rVV10 single point with Bader charges (8 atoms, 150 k-points): 43 s on 4 vCPUs (Intel Xeon)."]}}